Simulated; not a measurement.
{"material": "Pm-3m TbMg(100) on Pnnm FeAs₂(101)", "family": "metals on semiconductors and insulators", "design": {"substrate": "FeAs2", "film": "TbMg", "fit": 1}, "method": "One abrupt interface between two stoichiometric slabs in vacuum, at 0 K, with the film strained to the substrate. Indices are on the axes of each space group's standard setting. Each crystal was relaxed beforehand in r²SCAN+rVV10 in VASP. The learned potential PET-MAD ranked its faces and endings, and with D3 chose the arrangement, and but for magnetic metals and some other magnets set the film's thinning and inner displacements and each slab's far face, which DFT holds as they are. r²SCAN+rVV10 in our DFT code (PAW, 480 eV, dipole correction) relaxed up to 6 Å on each side of the interface, and the same atoms of each slab alone, for up to three pairs of endings. The values are those of the pair with the highest work of separation less the cost of its two cuts, which is the potential's less what the bare slabs gain in DFT. Band edges are those of the unstrained bulk crystals in HSE06, plus any spin–orbit shift from r²SCAN in VASP, lined up by the atoms' potentials in each slab's middle, and followed to the interface along any field there.", "check_against_measurements": {"summary": "The barriers were compared with published measurements on 249 pairs, whatever face was measured and with a pair's two barriers related by its measured gap, and were 0.45 eV off for electrons and 0.53 for holes (root mean square), with the largest misses on wide gaps. Their differences between two substrates under one metal beat predicting none, though for electrons only narrowly without the gaps of over 5 eV, but those between two metals on one substrate didn't: they were 0.44 eV off against 0.38, though 70% of those measured at 0.2 eV or more had the right sign. The works were compared with those of 62 pairs, mostly from liquid drops on ceramics or glass and then raised by 28% (the median by which the solid metals' calculated surface energies exceed their liquids' measured surface tensions), and were 0.76 J/m² too high on average, most of all on nitrides, SiC and diamond, and their differences were worse than predicting none (1.04 against 0.54 J/m²). The dipole is unchecked. Where two metals' barriers were calculated to differ by 0.65 eV or more, the measured difference was typically a third of that, so a ranking of metals is the calculation's, and may not hold in real contacts. The 25 electron barriers that were calculated at 0.6 eV or less, with 1.5 eV or more for holes, were 0.5 eV too low on average. About a fifth of the library was added after this comparison: most of its magnets, ordered alloys and semimetals, every crystal of over 24 atoms, and those with Pr, Nd or a noble gas. Eleven electron barriers with those metals, seven of them Cr's, were then 0.77 eV off, or 0.43 without Cr on BN, which was 2.2 eV too low. Three more were stopped unfinished.", "properties": {"electron barrier": {"bar": "missed, with an error in a change of substrate of 0.63 eV, against a bar of 0.40 and 1.31 for predicting no change", "least_change_taken_as_resolved": "0.65 eV"}, "hole barrier": {"bar": "missed, with an error in a change of substrate of 0.80 eV, against a bar of 0.40 and 1.71 for predicting no change", "least_change_taken_as_resolved": "0.8 eV"}}, "failed": {"a barrier's change between two metals on one substrate": "an error of 0.44 eV, against a bar of 0.40 and 0.38 for predicting no change", "work of separation": "an error in a change of 1.04 J/m², against a bar of 0.45 and 0.54 for predicting no change"}}, "known_limit": "Against measurements of liquid metals on crystals with a gap, this method's works of separation did worse than predicting no change. They are those of ideal, clean faces, and can be many times the measured ones, above all on diamond, SiC and nitrides. Where our DFT code holds a lanthanide's 4f shell in the core, it uses pslibrary's PAW files with an added f projector. That projector was set by agreement with VASP, so a repeat in VASP isn't wholly independent.", "warnings": ["FeAs₂ is taken to have no magnetic order, and so has no spin here, whether or not r²SCAN would give it a moment.", "The 4f electrons of Tb are held in the core, as for a trivalent atom, by pslibrary's PAW files with an added f projector that was set by agreement with VASP.", "Nothing tests how far the two crystals would react in time, or whether this interface could be grown. Other faces, endings or oxygen contents can give very different values."], "caution": "Some of these results are doubtful; see the notes after them.", "substrate": {"formula": "FeAs2", "space_group": "Pnnm", "lattice_lengths_A": [5.241, 5.952, 2.864], "face": "(101)", "cells_in_the_ending": 1, "outer_planes_before_relaxing": "As₂, Fe₂ at 0.4 Å, As₂ at 0.9 Å, As₂ at 2.5 Å", "on_the_relaxed_bare_face": "each element's outermost atom lies at a depth of 0.0 Å for As and 0.5 Å for Fe", "hse06_gap_eV": 1.32, "r2scan_rvv10_gap_without_spin_orbit_coupling_eV": 0.52, "spin_orbit_coupling_included": true, "bare_ionisation_energy_eV": 5.38, "bare_electron_affinity_eV": 4.06}, "film": {"formula": "TbMg", "space_group": "Pm-3m", "lattice_lengths_A": [3.788, 3.788, 3.788], "face": "(100)", "cells_in_the_ending": 1, "outer_planes_before_relaxing": "Tb, Mg at 1.9 Å", "on_the_relaxed_bare_face": "each element's outermost atom lies at a depth of 0.0 Å for Tb and 1.8 Å for Mg", "note": "The lattice lengths are the unstrained crystal's, and the bare levels the strained film's.", "bare_work_function_eV": 2.9}, "fit": "5 cells of TbMg(100) on 2 of FeAs₂(101), with [02-1] along [1-1-1], in 71.1 Å² and 148 atoms; the film is strained by −0.3% and −0.6% in the plane and +0.6% along its normal", "values": {"electron_barrier_eV": 0.86, "hole_barrier_eV": 0.47, "work_of_separation_J_per_m2": 3.21, "shortest_distance_across_A": 2.6, "interface_dipole_eV": -2.01}, "standard_errors": {}, "definitions": {"electron_barrier_eV": "The substrate's conduction edge less the Fermi level.", "hole_barrier_eV": "The Fermi level less the substrate's valence edge.", "work_of_separation_J_per_m2": "The energy to part the interface into two relaxed slabs, with the film still strained.", "shortest_distance_across_A": "The shortest distance between an atom of the substrate and one of the film.", "interface_dipole_eV": "How far joining raises the film's levels against the substrate's, from where a common vacuum level puts them."}, "search": ["the learned potential PET-MAD, with D3's dispersion, relaxed 32 placings of 2 pairs of endings, and has a work of separation of 3.20 J/m² for this one", "FeAs₂ ends, before relaxing and in one cell of its face, in As₂, Fe₂ at 0.4 Å, As₂ at 0.9 Å, As₂ at 2.5 Å", "TbMg ends, before relaxing and in one cell of its face, in Tb, Mg at 1.9 Å", "the potential has no spin, and was given Y in place of Tb"], "other_endings": ["in the same DFT with TbMg ending in Mg, Tb at 1.9 Å, which ranks 0.96 J/m² behind: electron barrier 0.88 eV, hole barrier 0.44 eV, dipole −1.37 eV and work of separation 2.26 J/m², with a bare work function of 3.58 eV for TbMg and Mg–As nearest across (its joined cell's furthest atom, of Mg, moved 0.81 Å; less sure, for states deep in a bare slab's gap)"], "bonding": "shortest distance across 2.60 Å (Tb–Fe, the film's atom first); contacts within 1.17 times their covalent radii and 0.7 Å of both atoms' shortest: Tb–Fe 8.4 per nm² at 2.60–3.19 Å, Tb–As 18.3 per nm² at 2.67–3.17 Å", "structure": {"cell_A": [[5.952, 5.972, 0.0], [-5.952, 5.972, 0.0], [0.0, 0.0, 50.4]], "symbols": "As As Fe Fe As As As As Fe Fe As As As As Fe Fe As As As As Fe Fe As As As As Fe Fe As As As As Fe Fe As As As As Fe Fe As As As As Fe Fe As As As As Fe Fe As As As As Fe Fe As As As As Fe Fe As As As As Fe Fe As As As As Fe Fe As As As As Fe Fe As As As As Fe Fe As As As As Fe Fe As As As As Fe Fe As As As As Fe Fe As As Mg Tb Mg Tb Mg Tb Mg Tb Mg Tb Mg Tb Mg Tb Mg Tb Mg Tb Mg Tb Mg Tb Mg Tb Mg Tb Mg Tb Mg Tb Mg Tb Mg Tb Mg Tb Mg Tb Mg Tb", "substrate_atoms": 108, "positions_from_the_learned_potential_A": [[2.11, 4.21, 7.04], [0.87, 1.22, 7.05], [0.06, 5.09, 7.47], [-3.03, 8.07, 7.47], [3.81, 5.94, 7.62], [-0.83, 8.93, 7.62], [2.16, 2.83, 9.49], [0.82, 5.81, 9.49], [-0.01, 3.64, 9.92], [-2.96, 6.62, 9.92], [3.81, 4.5, 10.33], [-0.83, 7.48, 10.32], [-3.79, 7.42, 11.96], [0.82, 4.43, 11.96], [-0.0, 2.27, 12.41], [2.98, 5.25, 12.41], [-2.16, 9.06, 12.86], [-0.82, 6.07, 12.86], [-3.79, 6.04, 14.48], [0.82, 3.06, 14.48], [-0.0, 0.89, 14.92], [2.98, 3.88, 14.92], [-2.16, 7.69, 15.37], [-0.82, 10.67, 15.37], [2.16, 4.67, 16.99], [0.82, 1.68, 16.99], [-0.0, 5.49, 17.44], [-2.98, 8.48, 17.44], [-2.16, 6.31, 17.89], [-0.82, 9.3, 17.89], [2.16, 3.3, 19.5], [-5.13, 6.28, 19.5], [0.0, 4.12, 19.95], [-2.98, 7.11, 19.95], [3.79, 4.94, 20.4], [-0.82, 7.93, 20.4], [-3.79, 7.9, 22.01], [0.82, 4.91, 22.01], [-0.0, 2.75, 22.46], [2.98, 5.73, 22.46], [-2.16, 9.54, 22.91], [-0.82, 6.55, 22.91], [-3.78, 6.53, 24.5], [0.81, 3.55, 24.53], [0.02, 1.4, 24.94], [2.96, 4.39, 24.97], [-2.15, 8.18, 25.38], [5.12, 5.18, 25.35], [2.16, 5.08, 27.21], [0.9, 2.04, 27.06], [0.0, 11.9, 27.3], [-2.94, 8.91, 27.4], [-2.23, 6.75, 27.91], [-0.8, 9.8, 27.94], [-3.84, 4.21, 7.04], [0.87, 7.19, 7.05], [0.06, 11.06, 7.47], [2.92, 8.07, 7.47], [-2.14, 5.94, 7.62], [-0.83, 2.96, 7.62], [2.16, 8.8, 9.49], [-5.13, 5.81, 9.49], [-0.01, 9.61, 9.92], [2.99, 6.62, 9.92], [-2.15, 4.5, 10.33], [-0.83, 1.51, 10.32], [2.16, 7.42, 11.96], [0.82, 10.4, 11.96], [0.0, 8.24, 12.41], [-2.98, 5.25, 12.41], [-2.16, 3.09, 12.86], [5.13, 6.07, 12.86], [2.16, 6.04, 14.48], [0.82, 9.03, 14.48], [0.0, 6.86, 14.92], [-2.98, 3.88, 14.92], [3.79, 7.69, 15.37], [-0.82, 4.7, 15.37], [-3.79, 4.67, 16.99], [0.82, 7.66, 16.99], [-0.0, 11.46, 17.44], [2.98, 8.48, 17.44], [3.79, 6.31, 17.89], [-0.82, 3.33, 17.89], [2.16, 9.27, 19.5], [0.82, 6.28, 19.5], [0.0, 10.09, 19.95], [2.98, 7.11, 19.95], [-2.16, 4.94, 20.4], [-0.82, 1.95, 20.4], [2.16, 7.9, 22.01], [0.82, 10.88, 22.01], [0.0, 8.72, 22.46], [-2.98, 5.73, 22.46], [-2.16, 3.57, 22.91], [5.13, 6.55, 22.91], [2.15, 6.53, 24.53], [0.82, 9.5, 24.51], [0.0, 7.36, 24.98], [-2.98, 4.38, 24.96], [-2.15, 2.2, 25.38], [-0.82, 5.2, 25.48], [-3.85, 5.02, 27.09], [0.8, 8.07, 27.17], [-0.04, 5.92, 27.6], [3.0, 8.9, 27.4], [3.92, 6.78, 27.91], [-0.83, 3.69, 27.85], [-1.36, 2.25, 43.36], [-2.56, 4.64, 41.39], [-1.36, 2.25, 39.46], [-2.56, 4.64, 37.57], [-1.37, 2.25, 35.67], [-2.54, 4.67, 33.77], [-1.34, 2.31, 31.85], [-2.52, 4.66, 29.79], [-3.75, 7.03, 43.36], [1.01, 3.44, 41.39], [-3.74, 7.03, 39.46], [1.02, 3.45, 37.57], [-3.75, 7.03, 35.67], [1.03, 3.41, 33.8], [-3.82, 7.02, 31.89], [1.29, 3.5, 29.59], [3.4, 4.64, 43.36], [2.21, 7.03, 41.39], [3.4, 4.64, 39.46], [2.21, 7.03, 37.57], [3.4, 4.64, 35.67], [2.2, 7.05, 33.76], [3.29, 4.69, 31.91], [1.93, 7.1, 29.68], [1.02, 9.42, 43.36], [5.78, 5.83, 41.39], [1.02, 9.42, 39.46], [5.78, 5.84, 37.57], [1.02, 9.42, 35.67], [5.74, 5.83, 33.77], [1.08, 9.45, 31.92], [5.66, 5.77, 29.97], [-0.17, 5.83, 43.36], [-1.37, 8.22, 41.39], [-0.17, 5.83, 39.46], [-1.37, 8.22, 37.57], [-0.18, 5.84, 35.67], [-1.36, 8.22, 33.77], [-0.1, 5.69, 31.87], [-1.34, 8.15, 30.1]], "relaxed_positions_A": [[2.11, 4.21, 7.04], [0.87, 1.22, 7.05], [0.06, 5.09, 7.47], [-3.03, 8.07, 7.47], [3.81, 5.94, 7.62], [-0.83, 8.93, 7.62], [2.16, 2.83, 9.49], [0.82, 5.81, 9.49], [-0.01, 3.64, 9.92], [-2.96, 6.62, 9.92], [3.81, 4.5, 10.33], [-0.83, 7.48, 10.32], [-3.79, 7.42, 11.96], [0.82, 4.43, 11.96], [0.0, 2.27, 12.41], [2.98, 5.25, 12.41], [-2.16, 9.06, 12.86], [-0.82, 6.07, 12.86], [-3.79, 6.04, 14.48], [0.82, 3.06, 14.48], [0.0, 0.89, 14.92], [2.98, 3.88, 14.92], [-2.16, 7.69, 15.37], [-0.82, 10.67, 15.37], [2.16, 4.67, 16.99], [0.82, 1.68, 16.99], [0.0, 5.49, 17.44], [-2.98, 8.48, 17.44], [-2.16, 6.31, 17.89], [-0.82, 9.3, 17.89], [2.16, 3.3, 19.5], [-5.13, 6.28, 19.5], [0.0, 4.12, 19.95], [-2.98, 7.11, 19.95], [3.79, 4.94, 20.4], [-0.82, 7.93, 20.4], [-3.79, 7.9, 22.01], [0.82, 4.91, 22.01], [0.0, 2.75, 22.46], [2.98, 5.73, 22.46], [-2.16, 9.54, 22.91], [-0.82, 6.55, 22.91], [-3.79, 6.52, 24.51], [0.81, 3.54, 24.54], [0.02, 1.39, 24.94], [2.96, 4.39, 24.99], [-2.16, 8.18, 25.38], [5.12, 5.19, 25.35], [2.16, 5.07, 27.22], [0.9, 1.99, 27.08], [-0.01, 11.87, 27.35], [-2.91, 8.9, 27.44], [-2.22, 6.74, 27.9], [-0.81, 9.78, 27.93], [-3.84, 4.21, 7.04], [0.87, 7.19, 7.05], [0.06, 11.06, 7.47], [2.92, 8.07, 7.47], [-2.14, 5.94, 7.62], [-0.83, 2.96, 7.62], [2.16, 8.8, 9.49], [-5.13, 5.81, 9.49], [-0.01, 9.61, 9.92], [2.99, 6.62, 9.92], [-2.15, 4.5, 10.33], [-0.83, 1.51, 10.32], [2.16, 7.42, 11.96], [0.82, 10.4, 11.96], [0.0, 8.24, 12.41], [-2.98, 5.25, 12.41], [-2.16, 3.09, 12.86], [5.13, 6.07, 12.86], [2.16, 6.04, 14.48], [0.82, 9.03, 14.48], [0.0, 6.86, 14.92], [-2.98, 3.88, 14.92], [3.79, 7.69, 15.37], [-0.82, 4.7, 15.37], [-3.79, 4.67, 16.99], [0.82, 7.66, 16.99], [0.0, 11.46, 17.44], [2.98, 8.48, 17.44], [3.79, 6.31, 17.89], [-0.82, 3.33, 17.89], [2.16, 9.27, 19.5], [0.82, 6.28, 19.5], [0.0, 10.09, 19.95], [2.98, 7.11, 19.95], [-2.16, 4.94, 20.4], [-0.82, 1.95, 20.4], [2.16, 7.9, 22.01], [0.82, 10.88, 22.01], [0.0, 8.72, 22.46], [-2.98, 5.73, 22.46], [-2.16, 3.57, 22.91], [5.13, 6.55, 22.91], [2.15, 6.52, 24.54], [0.82, 9.51, 24.51], [0.01, 7.35, 25.0], [-2.99, 4.37, 24.98], [-2.14, 2.2, 25.38], [-0.83, 5.19, 25.45], [-3.86, 4.99, 27.13], [0.79, 8.07, 27.14], [-0.05, 5.91, 27.57], [3.0, 8.88, 27.44], [3.93, 6.78, 27.93], [-0.83, 3.69, 27.85], [-1.35, 2.22, 43.31], [-2.54, 4.61, 41.35], [-1.35, 2.22, 39.42], [-2.54, 4.61, 37.53], [-1.35, 2.23, 35.62], [-2.52, 4.64, 33.78], [-1.35, 2.26, 31.83], [-2.53, 4.64, 29.8], [-3.73, 7.0, 43.31], [1.03, 3.42, 41.35], [-3.73, 7.0, 39.42], [1.03, 3.42, 37.53], [-3.73, 7.0, 35.62], [1.04, 3.37, 33.76], [-3.8, 6.97, 31.91], [1.29, 3.43, 29.58], [3.41, 4.61, 43.31], [2.22, 7.0, 41.35], [3.41, 4.61, 39.42], [2.22, 7.0, 37.53], [3.41, 4.61, 35.62], [2.19, 7.04, 33.76], [3.33, 4.69, 31.9], [1.9, 7.11, 29.63], [1.03, 9.39, 43.31], [5.79, 5.81, 41.35], [1.03, 9.39, 39.42], [5.79, 5.81, 37.53], [1.03, 9.39, 35.62], [5.75, 5.8, 33.77], [1.09, 9.44, 31.92], [5.76, 5.77, 29.94], [-0.16, 5.81, 43.31], [-1.35, 8.2, 41.35], [-0.16, 5.81, 39.42], [-1.35, 8.2, 37.53], [-0.16, 5.81, 35.62], [-1.33, 8.2, 33.76], [-0.09, 5.69, 31.86], [-1.35, 8.15, 30.12]], "largest_force_eV_per_A": 0.03}, "notes_on_the_results": {"warnings": ["Alone, the slab of FeAs₂ has states deep in its gap, as a face that isn't fully reconstructed does. Its bare levels, the dipole and the work may therefore be far from a real surface's, and so may the line-up where the crystals hardly bond."]}, "run_times": ["structure search with the learned potential PET-MAD and D3 (148 atoms): 231 s on 16 vCPUs (AMD EPYC).", "r²SCAN+rVV10 potentials and edges of a bulk crystal in our DFT code (6 atoms): 11 s on 16 vCPUs (AMD EPYC).", "HSE06 band edges of a bulk crystal in our DFT code (6 atoms): 8 s on 16 vCPUs (AMD EPYC).", "r²SCAN+rVV10 relaxation of a slab in our DFT code, 5 runs (40 to 148 atoms): 51 to 822 s each on 16 vCPUs (Intel Xeon).", "r²SCAN+rVV10 single point of a slab in our DFT code, 5 runs (40 to 148 atoms): 26 to 1,331 s each on 16 vCPUs (Intel Xeon)."]}